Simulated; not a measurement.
{"material": "R-3m Bi₂Te₃(0001) on Pmn2₁ Cu₃PSe₄(010)", "family": "junctions of semiconductors and insulators", "design": {"substrate": "Cu3PSe4", "film": "Bi2Te3", "fit": 1}, "method": "One abrupt interface between two stoichiometric slabs in vacuum, at 0 K, with the film strained to the substrate. Indices are on the axes of each space group's standard setting. Each crystal was relaxed beforehand in r²SCAN+rVV10 in VASP. The learned potential PET-MAD ranked its faces and endings, and with D3 chose the arrangement, and but for magnetic metals and some other magnets set the film's thinning and inner displacements and each slab's far face, which DFT holds as they are. r²SCAN+rVV10 in our DFT code (PAW, 480 eV, dipole correction) relaxed up to 6 Å on each side of the interface, and the same atoms of each slab alone, for up to three pairs of endings. The values are those of the pair with the highest work of separation less the cost of its two cuts, which is the potential's less what the bare slabs gain in DFT. Band edges are those of the unstrained bulk crystals in HSE06, plus any spin–orbit shift, lined up by the atoms' potentials in each slab's middle, and followed to the interface along any field there. The spin–orbit shifts of Bi₂Te₃ are HSE06's own, on that build. They're how far the whole zone's edges move, against the mean potential, when the coupling is turned on. The spin–orbit shifts of Cu₃PSe₄ are from r²SCAN in VASP.", "check_against_measurements": {"summary": "The valence offsets were compared with published measurements on 103 pairs, whatever face was measured, and the conduction offsets on 40, many of them derived from measured gaps. They were 0.91 and 0.93 eV off (root mean square). Half of the valence offsets were within 0.38 eV, but 19 missed by over 1 eV, and the worst by 3.9 eV. Sorted afterwards, those with a face that is said to be made neutral by a partly filled plane, or with a warning of a field, did no better than predicting no change, and those with a gap of over 6 eV were about 1.2 eV off. The work and the dipole are unchecked. About a fifth of the library was added after this comparison: most of its magnets, ordered alloys and semimetals, every crystal of over 24 atoms, and those with Pr, Nd or a noble gas.", "properties": {"valence offset": {"bar": "missed, with a mean error in a change of 0.92 eV, against a bar of 0.35 and 1.76 for predicting no change", "least_change_taken_as_resolved": "0.95 eV"}, "conduction offset": {"bar": "missed, with a mean error in a change of 0.70 eV, against a bar of 0.35 and 1.42 for predicting no change", "least_change_taken_as_resolved": "0.95 eV"}}}, "known_limit": "Our DFT code often warns that a k-mesh, which is shifted off Γ, lacks the crystal's symmetry. For 107 bulk crystals with that warning, the HSE06 gaps were within 0.1 eV of VASP's. Its effect on the slabs is untested.", "warnings": ["Nothing tests how far the two crystals would react in time, or whether this interface could be grown. Other faces, endings or oxygen contents can give very different values."], "caution": "Some of these results are doubtful; see the notes after them.", "substrate": {"formula": "Cu3PSe4", "space_group": "Pmn2_1", "lattice_lengths_A": [7.638, 6.639, 6.357], "face": "(010)", "cells_in_the_ending": 1, "outer_planes_before_relaxing": "Cu₂Se₂, CuPSe₂ at 1.2 Å", "on_the_relaxed_bare_face": "each element's outermost atom lies at a depth of 0.0 Å for Se, 0.9 Å for Cu and 1.1 Å for P", "hse06_gap_eV": 1.07, "r2scan_rvv10_gap_without_spin_orbit_coupling_eV": 0.37, "spin_orbit_coupling_included": true, "bare_ionisation_energy_eV": 5.28, "bare_electron_affinity_eV": 4.21}, "film": {"formula": "Bi2Te3", "space_group": "R-3m", "lattice_lengths_A": [4.393, 4.393, 31.582], "face": "(0001)", "cells_in_the_ending": 1, "outer_planes_before_relaxing": "Te, Bi at 1.7 Å", "on_the_relaxed_bare_face": "each element's outermost atom lies at a depth of 0.0 Å for Te and 1.7 Å for Bi", "note": "The lattice lengths are the unstrained crystal's, and the bare levels the strained film's.", "hse06_gap_eV": 0.08, "r2scan_rvv10_gap_without_spin_orbit_coupling_eV": 0.72, "spin_orbit_coupling_included": true, "bare_ionisation_energy_eV": 5.27, "bare_electron_affinity_eV": 5.18}, "fit": "6 cells of Bi₂Te₃(0001) on 2 of Cu₃PSe₄(010), with [10-10] along [100], in 97.1 Å² and 218 atoms; the film is strained by +0.4% and −3.5% in the plane and +1.9% along its normal", "values": {"valence_offset_eV": 0.01, "conduction_offset_eV": -0.98, "work_of_separation_J_per_m2": 0.28, "shortest_distance_across_A": 3.53, "interface_dipole_eV": -0.0, "alignment": "between types I and II, as the two valence edges are nearly level"}, "standard_errors": {}, "definitions": {"valence_offset_eV": "The film's valence edge less the substrate's.", "conduction_offset_eV": "The film's conduction edge less the substrate's.", "work_of_separation_J_per_m2": "The energy to part the interface into two relaxed slabs, with the film still strained.", "shortest_distance_across_A": "The shortest distance between an atom of the substrate and one of the film.", "interface_dipole_eV": "How far joining raises the film's levels against the substrate's, from where a common vacuum level puts them."}, "search": ["the learned potential PET-MAD, with D3's dispersion, relaxed 32 placings, and has a work of separation of 0.29 J/m² for this one", "Cu₃PSe₄ ends, before relaxing and in one cell of its face, in Cu₂Se₂, CuPSe₂ at 1.2 Å", "Bi₂Te₃ ends, before relaxing and in one cell of its face, in Te, Bi at 1.7 Å"], "other_endings": [], "bonding": "shortest distance across 3.53 Å (Te–Se, the film's atom first); contacts within 1.17 times their covalent radii and 0.7 Å of both atoms' shortest: none", "structure": {"cell_A": [[0.0, 7.638, 0.0], [-12.713, 0.0, 0.0], [0.0, 0.0, 71.68]], "symbols": "Se Se Cu Cu Se P Cu Se Se Cu P Se Cu Cu Se Se Se Se Cu Cu Se P Cu Se Se Cu P Se Cu Cu Se Se Se Se Cu Cu Se P Cu Se Se Cu P Se Cu Cu Se Se Se Se Cu Cu Se P Cu Se Se Cu P Se Cu Cu Se Se Se Se Cu Cu Se P Cu Se Se Cu P Se Cu Cu Se Se Se Se Cu Cu Se P Cu Se Se Cu P Se Cu Cu Se Se Se Se Cu Cu Se P Cu Se Se Cu P Se Cu Cu Se Se Se Se Cu Cu Se P Cu Se Se Cu P Se Cu Cu Se Se Te Bi Te Bi Te Te Bi Te Bi Te Te Bi Te Bi Te Te Bi Te Bi Te Te Bi Te Bi Te Te Bi Te Bi Te Te Bi Te Bi Te Te Bi Te Bi Te Te Bi Te Bi Te Te Bi Te Bi Te Te Bi Te Bi Te Te Bi Te Bi Te Te Bi Te Bi Te Te Bi Te Bi Te Te Bi Te Bi Te Te Bi Te Bi Te Te Bi Te Bi Te Te Bi Te Bi Te", "substrate_atoms": 128, "positions_from_the_learned_potential_A": [[-0.66, 2.01, 7.57], [-0.67, 5.64, 7.58], [-2.76, 1.85, 8.5], [-2.77, 5.79, 8.5], [-4.04, 3.82, 8.47], [-6.31, 3.83, 8.71], [-6.6, 0.01, 8.87], [-4.06, 7.64, 9.07], [-0.75, 3.82, 10.85], [-3.15, 3.82, 10.73], [-3.16, 0.0, 11.12], [-0.9, 7.64, 11.16], [-6.27, 1.96, 12.05], [-6.27, 5.67, 12.06], [-3.9, 1.86, 12.15], [-3.9, 5.78, 12.15], [-0.72, 1.96, 14.31], [-0.72, 5.68, 14.31], [-3.09, 1.87, 14.4], [-3.09, 5.76, 14.4], [-4.07, 3.82, 15.35], [-6.34, 3.82, 15.4], [-6.36, 0.0, 15.53], [-3.96, 0.0, 15.59], [-0.78, 3.82, 17.5], [-3.18, 3.82, 17.56], [-3.16, 0.0, 17.7], [-0.89, 0.0, 17.74], [-6.26, 1.94, 18.69], [-6.26, 5.69, 18.69], [-3.9, 1.86, 18.79], [-3.9, 5.78, 18.79], [-0.72, 1.96, 20.94], [-0.72, 5.68, 20.94], [-3.09, 1.87, 21.04], [-3.09, 5.76, 21.04], [-4.07, 3.82, 21.99], [-6.34, 3.82, 22.03], [-6.36, 0.0, 22.17], [-3.96, 0.0, 22.23], [-0.78, 3.82, 24.14], [-3.18, 3.82, 24.2], [-3.16, 0.0, 24.33], [-0.89, 0.0, 24.38], [-6.26, 1.94, 25.33], [-6.26, 5.69, 25.33], [-3.9, 1.86, 25.43], [-3.9, 5.78, 25.43], [-0.7, 1.91, 27.61], [-0.7, 5.71, 27.6], [-3.06, 1.85, 27.67], [-3.07, 5.77, 27.66], [-4.07, 3.81, 28.54], [-6.34, 3.81, 28.59], [-6.3, 7.62, 29.0], [-3.9, 7.63, 28.86], [-0.83, 3.8, 30.68], [-3.3, 3.81, 30.79], [-3.12, 7.63, 30.99], [-0.86, 7.61, 31.27], [-5.99, 1.97, 31.32], [-5.99, 5.66, 31.32], [-3.83, 1.84, 32.08], [-3.83, 5.77, 32.09], [-7.02, 2.01, 7.57], [-7.03, 5.64, 7.58], [-9.12, 1.85, 8.5], [-9.13, 5.79, 8.5], [-10.4, 3.82, 8.47], [-12.67, 3.83, 8.71], [-0.24, 0.01, 8.87], [-10.41, 7.64, 9.07], [-7.11, 3.82, 10.85], [-9.51, 3.82, 10.73], [-9.52, 0.0, 11.12], [-7.25, 7.64, 11.16], [-12.63, 1.96, 12.05], [-12.63, 5.67, 12.06], [-10.26, 1.86, 12.15], [-10.26, 5.78, 12.15], [-7.08, 1.96, 14.31], [-7.08, 5.68, 14.31], [-9.44, 1.87, 14.4], [-9.44, 5.76, 14.4], [-10.43, 3.82, 15.35], [-12.69, 3.82, 15.4], [-12.71, 0.0, 15.53], [-10.31, 0.0, 15.59], [-7.14, 3.82, 17.5], [-9.53, 3.82, 17.56], [-9.51, 0.0, 17.7], [-7.25, 0.0, 17.74], [-12.62, 1.94, 18.69], [-12.62, 5.69, 18.69], [-10.26, 1.86, 18.79], [-10.26, 5.78, 18.79], [-7.08, 1.96, 20.94], [-7.08, 5.68, 20.94], [-9.44, 1.87, 21.04], [-9.44, 5.76, 21.04], [-10.43, 3.82, 21.99], [-12.69, 3.82, 22.03], [-12.71, 0.0, 22.17], [-10.31, 0.0, 22.23], [-7.14, 3.82, 24.14], [-9.53, 3.82, 24.2], [-9.51, 0.0, 24.33], [-7.25, 0.0, 24.38], [-12.62, 1.94, 25.33], [-12.62, 5.69, 25.33], [-10.26, 1.86, 25.43], [-10.26, 5.78, 25.43], [-7.06, 1.92, 27.59], [-7.06, 5.71, 27.59], [-9.43, 1.86, 27.67], [-9.43, 5.77, 27.67], [-10.42, 3.81, 28.58], [-12.69, 3.81, 28.59], [-12.65, 7.63, 29.05], [-10.26, 7.63, 28.87], [-7.23, 3.82, 30.67], [-9.75, 3.82, 30.87], [-9.47, 7.64, 30.99], [-7.2, 7.64, 31.22], [-12.31, 1.93, 31.31], [-12.28, 5.65, 31.32], [-10.17, 1.81, 32.15], [-10.15, 5.82, 32.16], [-1.72, 1.05, 64.11], [-3.84, 2.36, 62.37], [-1.72, 3.68, 60.27], [-1.73, 1.18, 58.21], [-3.85, 2.47, 56.45], [-1.73, 3.67, 53.38], [-3.85, 4.96, 51.63], [-3.85, 2.43, 49.55], [-1.73, 3.72, 47.48], [-3.85, 5.02, 45.73], [-3.85, 2.39, 42.66], [-1.73, 3.69, 40.9], [-1.74, 1.19, 38.83], [-3.84, 2.54, 36.73], [-1.71, 3.82, 34.95], [-5.96, 1.05, 64.11], [-8.08, 2.36, 62.37], [-5.96, 3.68, 60.27], [-5.96, 1.18, 58.21], [-8.08, 2.47, 56.45], [-5.97, 3.67, 53.38], [-8.08, 4.96, 51.63], [-8.08, 2.43, 49.55], [-5.96, 3.72, 47.48], [-8.08, 5.02, 45.73], [-8.09, 2.39, 42.66], [-5.97, 3.69, 40.9], [-5.96, 1.19, 38.82], [-8.06, 2.5, 36.72], [-5.97, 3.82, 34.92], [-3.84, 4.87, 64.11], [-5.96, 6.18, 62.37], [-3.84, 7.5, 60.27], [-3.85, 4.99, 58.21], [-5.96, 6.29, 56.45], [-3.85, 7.48, 53.38], [-5.97, 1.14, 51.63], [-5.97, 6.25, 49.55], [-3.85, 7.54, 47.48], [-5.96, 1.2, 45.73], [-5.97, 6.21, 42.66], [-3.85, 7.51, 40.9], [-3.85, 5.03, 38.86], [-5.98, 6.3, 36.76], [-3.84, 0.0, 35.1], [-10.19, 1.05, 64.11], [-12.31, 2.36, 62.37], [-10.2, 3.68, 60.27], [-10.2, 1.18, 58.21], [-12.32, 2.47, 56.45], [-10.2, 3.67, 53.38], [-12.32, 4.96, 51.63], [-12.32, 2.43, 49.55], [-10.2, 3.72, 47.48], [-12.32, 5.02, 45.73], [-12.32, 2.39, 42.66], [-10.2, 3.69, 40.9], [-10.2, 1.21, 38.83], [-12.35, 2.5, 36.75], [-10.22, 3.82, 35.05], [-8.08, 4.87, 64.11], [-10.2, 6.18, 62.37], [-8.08, 7.5, 60.27], [-8.08, 4.99, 58.21], [-10.2, 6.29, 56.45], [-8.09, 7.48, 53.38], [-10.2, 1.14, 51.63], [-10.2, 6.25, 49.55], [-8.08, 7.54, 47.48], [-10.2, 1.2, 45.73], [-10.2, 6.21, 42.66], [-8.08, 7.51, 40.9], [-8.09, 5.0, 38.84], [-10.2, 6.35, 36.76], [-8.07, 7.63, 35.0], [-12.31, 4.87, 64.11], [-1.72, 6.18, 62.37], [-12.32, 7.5, 60.27], [-12.32, 4.99, 58.21], [-1.73, 6.29, 56.45], [-12.32, 7.48, 53.38], [-1.73, 1.14, 51.63], [-1.73, 6.25, 49.55], [-12.32, 7.54, 47.48], [-1.73, 1.2, 45.73], [-1.73, 6.21, 42.66], [-12.32, 7.51, 40.9], [-12.31, 5.01, 38.85], [-1.71, 6.3, 36.77], [-12.33, 7.63, 35.02]], "relaxed_positions_A": [[-0.66, 2.01, 7.57], [-0.67, 5.64, 7.58], [-2.76, 1.85, 8.5], [-2.77, 5.79, 8.5], [-4.04, 3.82, 8.47], [-6.31, 3.83, 8.71], [-6.6, 0.01, 8.87], [-4.06, 7.64, 9.07], [-0.75, 3.82, 10.85], [-3.15, 3.82, 10.73], [-3.16, 0.0, 11.12], [-0.9, 7.64, 11.16], [-6.27, 1.96, 12.05], [-6.27, 5.67, 12.06], [-3.9, 1.86, 12.15], [-3.9, 5.78, 12.15], [-0.72, 1.96, 14.31], [-0.72, 5.68, 14.31], [-3.09, 1.87, 14.4], [-3.09, 5.76, 14.4], [-4.07, 3.82, 15.35], [-6.34, 3.82, 15.4], [-6.36, 0.0, 15.53], [-3.96, 0.0, 15.59], [-0.78, 3.82, 17.5], [-3.18, 3.82, 17.56], [-3.16, 0.0, 17.7], [-0.89, 0.0, 17.74], [-6.26, 1.94, 18.69], [-6.26, 5.69, 18.69], [-3.9, 1.86, 18.79], [-3.9, 5.78, 18.79], [-0.72, 1.96, 20.94], [-0.72, 5.68, 20.94], [-3.09, 1.87, 21.04], [-3.09, 5.76, 21.04], [-4.07, 3.82, 21.99], [-6.34, 3.82, 22.03], [-6.36, 0.0, 22.17], [-3.96, 0.0, 22.23], [-0.78, 3.82, 24.14], [-3.18, 3.82, 24.2], [-3.16, 0.0, 24.33], [-0.89, 0.0, 24.38], [-6.26, 1.94, 25.33], [-6.26, 5.69, 25.33], [-3.9, 1.86, 25.43], [-3.9, 5.78, 25.43], [-0.69, 1.91, 27.6], [-0.69, 5.72, 27.6], [-3.06, 1.85, 27.67], [-3.06, 5.77, 27.67], [-4.06, 3.81, 28.55], [-6.33, 3.82, 28.62], [-6.33, 7.63, 28.95], [-3.93, 7.63, 28.84], [-0.82, 3.81, 30.72], [-3.24, 3.82, 30.79], [-3.16, 7.63, 30.97], [-0.88, 7.62, 31.22], [-6.01, 1.96, 31.37], [-6.01, 5.68, 31.37], [-3.82, 1.87, 32.06], [-3.83, 5.76, 32.06], [-7.02, 2.01, 7.57], [-7.03, 5.64, 7.58], [-9.12, 1.85, 8.5], [-9.13, 5.79, 8.5], [-10.4, 3.82, 8.47], [-12.67, 3.83, 8.71], [-0.24, 0.01, 8.87], [-10.41, 7.64, 9.07], [-7.11, 3.82, 10.85], [-9.51, 3.82, 10.73], [-9.52, 0.0, 11.12], [-7.25, 7.64, 11.16], [-12.63, 1.96, 12.05], [-12.63, 5.67, 12.06], [-10.26, 1.86, 12.15], [-10.26, 5.78, 12.15], [-7.08, 1.96, 14.31], [-7.08, 5.68, 14.31], [-9.44, 1.87, 14.4], [-9.44, 5.76, 14.4], [-10.43, 3.82, 15.35], [-12.69, 3.82, 15.4], [-12.71, 0.0, 15.53], [-10.31, 0.0, 15.59], [-7.14, 3.82, 17.5], [-9.53, 3.82, 17.56], [-9.51, 0.0, 17.7], [-7.25, 0.0, 17.74], [-12.62, 1.94, 18.69], [-12.62, 5.69, 18.69], [-10.26, 1.86, 18.79], [-10.26, 5.78, 18.79], [-7.08, 1.96, 20.94], [-7.08, 5.68, 20.94], [-9.44, 1.87, 21.04], [-9.44, 5.76, 21.04], [-10.43, 3.82, 21.99], [-12.69, 3.82, 22.03], [-12.71, 0.0, 22.17], [-10.31, 0.0, 22.23], [-7.14, 3.82, 24.14], [-9.53, 3.82, 24.2], [-9.51, 0.0, 24.33], [-7.25, 0.0, 24.38], [-12.62, 1.94, 25.33], [-12.62, 5.69, 25.33], [-10.26, 1.86, 25.43], [-10.26, 5.78, 25.43], [-7.06, 1.92, 27.59], [-7.06, 5.71, 27.59], [-9.42, 1.87, 27.67], [-9.43, 5.76, 27.67], [-10.4, 3.81, 28.6], [-12.68, 3.81, 28.63], [-12.68, 7.63, 29.0], [-10.29, 7.63, 28.85], [-7.23, 3.82, 30.7], [-9.67, 3.81, 30.89], [-9.51, 7.64, 30.98], [-7.22, 7.64, 31.17], [-12.33, 1.92, 31.37], [-12.32, 5.68, 31.38], [-10.16, 1.82, 32.14], [-10.15, 5.81, 32.14], [-1.72, 1.06, 64.11], [-3.84, 2.37, 62.37], [-1.73, 3.68, 60.28], [-1.73, 1.18, 58.21], [-3.85, 2.48, 56.46], [-1.73, 3.67, 53.39], [-3.85, 4.96, 51.63], [-3.85, 2.44, 49.56], [-1.73, 3.73, 47.49], [-3.85, 5.02, 45.73], [-3.85, 2.4, 42.66], [-1.73, 3.69, 40.91], [-1.74, 1.2, 38.83], [-3.85, 2.53, 36.74], [-1.71, 3.81, 34.98], [-5.96, 1.06, 64.11], [-8.08, 2.37, 62.37], [-5.96, 3.68, 60.28], [-5.97, 1.18, 58.21], [-8.09, 2.48, 56.46], [-5.97, 3.67, 53.39], [-8.09, 4.96, 51.63], [-8.09, 2.44, 49.56], [-5.97, 3.73, 47.49], [-8.09, 5.02, 45.73], [-8.09, 2.4, 42.66], [-5.97, 3.69, 40.91], [-5.96, 1.2, 38.81], [-8.07, 2.5, 36.74], [-5.97, 3.81, 34.95], [-3.84, 4.88, 64.11], [-5.96, 6.18, 62.37], [-3.84, 7.5, 60.28], [-3.85, 5.0, 58.21], [-5.97, 6.29, 56.46], [-3.85, 7.49, 53.39], [-5.97, 1.15, 51.63], [-5.97, 6.26, 49.56], [-3.85, 7.54, 47.49], [-5.97, 1.2, 45.73], [-5.97, 6.22, 42.66], [-3.85, 7.51, 40.91], [-3.85, 5.02, 38.85], [-5.98, 6.31, 36.78], [-3.85, -0.01, 35.11], [-10.2, 1.06, 64.11], [-12.32, 2.37, 62.37], [-10.2, 3.68, 60.28], [-10.2, 1.18, 58.21], [-12.32, 2.48, 56.46], [-10.21, 3.67, 53.39], [-12.32, 4.96, 51.63], [-12.32, 2.44, 49.56], [-10.2, 3.73, 47.49], [-12.32, 5.02, 45.73], [-12.32, 2.4, 42.66], [-10.21, 3.69, 40.91], [-10.2, 1.21, 38.82], [-12.35, 2.5, 36.76], [-10.22, 3.82, 35.05], [-8.08, 4.88, 64.11], [-10.2, 6.18, 62.37], [-8.08, 7.5, 60.28], [-8.09, 5.0, 58.21], [-10.2, 6.29, 56.46], [-8.09, 7.49, 53.39], [-10.21, 1.15, 51.63], [-10.2, 6.26, 49.56], [-8.09, 7.54, 47.49], [-10.2, 1.2, 45.73], [-10.21, 6.22, 42.66], [-8.09, 7.51, 40.91], [-8.1, 5.01, 38.84], [-10.21, 6.35, 36.77], [-8.07, 7.62, 35.02], [-12.32, 4.88, 64.11], [-1.72, 6.18, 62.37], [-12.32, 7.5, 60.28], [-12.32, 5.0, 58.21], [-1.73, 6.29, 56.46], [-12.32, 7.49, 53.39], [-1.73, 1.15, 51.63], [-1.73, 6.26, 49.56], [-12.32, 7.54, 47.49], [-1.73, 1.2, 45.73], [-1.73, 6.22, 42.66], [-12.32, 7.51, 40.91], [-12.31, 5.01, 38.84], [-1.72, 6.31, 36.78], [-12.34, 7.63, 35.02]], "largest_force_eV_per_A": 0.038}, "notes_on_the_results": {"warnings": ["Spin–orbit coupling may close or invert Bi₂Te₃'s gap, so its edges may be out by a few tenths of an eV.", "The comparison with measurements had no search of the whole zone, and took every spin–orbit shift from r²SCAN, so it doesn't test how the edges of Bi₂Te₃ are found here."]}, "run_times": ["structure search with the learned potential PET-MAD and D3 (218 atoms): 541 s on 16 vCPUs (AMD EPYC).", "r²SCAN+rVV10 potentials and edges of a bulk crystal in our DFT code, 2 runs (5 to 16 atoms): 7 to 9 s each on 16 vCPUs (AMD EPYC).", "HSE06 band edges of a bulk crystal in our DFT code, 2 runs (5 to 16 atoms): 10 to 11 s each on 16 vCPUs (AMD EPYC).", "r²SCAN+rVV10 relaxation of a slab in our DFT code, 3 runs (90 to 218 atoms): 105 to 902 s each on 16 vCPUs (AMD EPYC).", "r²SCAN+rVV10 single point of a slab in our DFT code (218 atoms): 664 s on 60 vCPUs (Intel Xeon).", "r²SCAN+rVV10 single point of a slab in our DFT code, 2 runs (90 to 128 atoms): 122 to 263 s each on 16 vCPUs (AMD EPYC, Intel Xeon).", "HSE06 band edges of Cu₃PSe₄, at listed points and over the zone, in our DFT code (16 atoms): 16 s on 16 vCPUs (AMD EPYC).", "HSE06 band edges of Bi₂Te₃, at listed points and over the zone, in our DFT code (5 atoms): 14 s on 16 vCPUs (AMD EPYC).", "HSE06 band edges of Bi₂Te₃ over the zone, without and with spin–orbit coupling, each started from r²SCAN, in our DFT code (5 atoms): 174 s on 16 vCPUs (Intel Xeon)."]}